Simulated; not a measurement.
{"formula": "Zr3Ti2Au3", "space_group": "P6_3/mcm", "property": "orbital make-up of the electronic states", "method": {"name": "r²SCAN, with Löwdin's projections of the states", "program": "our DFT code", "known_error": "In our tests on 61 crystals, our DFT code and VASP agreed within 0.05 eV on a centre and 1 point on a share nine times in ten, but another choice of orbitals often changes a share by 10 to 60% of itself, and typically moves a centre by 0.1 eV, or by 0.3 for an early metal's d and 0.7 for a metal's p."}, "notes": ["Our DFT code projects the states on free atoms' orbitals, made orthogonal by Löwdin's method, and our own script averages over energy, so counts and shares are approximate.", "A shell's centre is the mean energy of the middle 80% of its filled states, over all its element's atoms, and its marks are the means around their 10% and 90% points. Its count includes its share of the bonds, so a formally empty shell has one too.", "Energies are from the Fermi level, and states are counted down to −12 eV, or −17 for Zr 4d and Ti 3d. A shell may have gaps between its marks, so its centre is a mean and needn't be a level. Weight in a distant band can pull a mark far out, and the centre too.", "Densities of states are of both spins, and are converged to about 5%, except beside narrow peaks and in dips. Those at the Fermi level are averaged over about 0.1 eV, so beside a steep edge they take in its tail.", "The rest of the states lies in shells that aren't named, such as most elements' outer s, or in no orbital, as between the atoms. Most metals' empty p shells aren't projected on, so their neighbours' counts and shares take in part of that weight.", "These states are calculated without spin–orbit coupling, which would split Au 5d."], "caution": "The crystal's structure or ground state is in some doubt; see the notes after the results.", "values": {"filled_shells": {"Zr 4d": {"electrons_per_atom": 3.1, "centre_eV": -1.9, "lower_mark_eV": -5.7, "upper_mark_eV": -0.3}, "Ti 3d": {"electrons_per_atom": 3.0, "centre_eV": -1.34, "lower_mark_eV": -5.3, "upper_mark_eV": -0.2}, "Au 5d": {"electrons_per_atom": 9.4, "centre_eV": -5.56, "lower_mark_eV": -6.3, "upper_mark_eV": -4.5}}, "states_at_the_fermi_level_per_eV_per_atom": 0.69, "mean_states_per_eV_per_atom_in_ranges_from_the_fermi_level": {"−1.5 to 0 eV": 0.97, "−0.3 to 0 eV": 0.95, "0 to 0.3 eV": 0.92, "0 to 1.5 eV": 1.0}, "shares_at_the_fermi_level_percent": {"Zr 4d": 46, "Ti 3d": 39, "Au 5d": 7, "the rest": 8}, "states_at_the_fermi_level_per_eV_per_atom_of_its_element": {"Zr 4d": 0.85, "Ti 3d": 1.08, "Au 5d": 0.12}}, "structure": {"cell": {"a": 8.332, "c": 5.126}, "sites": [["Zr", "6g", 0.2479, 0, 0.25], ["Ti", "4d", "1/3", "2/3", 0], ["Au", "6g", 0.5967, 0, 0.25]], "relaxed_in": "r²SCAN", "starting_structure": "a guess, made by putting other elements into another crystal's structure, and relaxing or resizing it with learned potentials"}, "ground_state": {"method": "r²SCAN", "program": "our DFT code", "energy_above_hull_meV_per_atom": 12, "magnetic_order": "ferromagnetic"}, "notes_on_the_results": {"notes": ["Within 1.5 eV of the Fermi level the density of states, per eV and atom and averaged over about 0.1 eV, is highest (1.31) at +0.30 eV. Within 1.5 eV of the Fermi level it is lowest (0.63) at −1.25 eV.", "The remaining notes are on the crystal's structure and ground state.", "DFT often gives a metal weak moments that the real one lacks, so this one's may not be real."]}, "run_times": {"this_property": ["Our DFT code, r²SCAN single point with density of states (16 atoms, 175 k-points, 1,053-point k-mesh for the density of states, spin-polarised): 1.9 min on 16 vCPUs (Intel Xeon)."]}}